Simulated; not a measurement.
{"formula": "Tl9CmTe6", "space_group": "I4/m", "property": "Bader charges", "method": {"name": "r²SCAN+rVV10, with Bader's analysis of the density", "program": "our DFT code", "known_error": "In our tests on over 100 crystals, our DFT code's and VASP's mean charges of an element differed by 0.01 e in the median, and by about 0.3 e at most, in perchlorates, where our DFT code's match a calculation with all the electrons."}, "notes": ["Sites are numbered by element in the order of the structure's list, and are given only where an element's atoms differ by 0.05 e or more.", "A Bader charge is not an oxidation state: in a salt it's usually smaller, and in an alloy it also counts how the atoms share the space.", "Our own script averages the atoms' charges, and gives any maximum of the density on a bond between two like atoms of a non-metal or metalloid to those atoms.", "The values leave out spin–orbit coupling.", "The remaining notes are on the crystal's structure and ground state.", "Nearly all the compounds of Cm from which the hull is built are copies of like elements' compounds, so a missing competing phase is likelier than usual.", "The ground state's band edges weren't searched for again with spin–orbit coupling, so its gap with that may be too wide. The ground state's two gaps alone don't show whether spin–orbit coupling has inverted the bands.", "Without spin–orbit coupling, a narrow gap in r²SCAN+rVV10 of a compound of Sb, Te, Hg or Tl can be too wide as well as too narrow.", "With spin–orbit coupling a gap in r²SCAN+rVV10 is usually too narrow, unless the bands are inverted, so it needn't be nearer the real one than the gap without.", "r²SCAN+rVV10 can choose the wrong magnetic order, or give one to a crystal that really has none."], "caution": "The crystal's structure or ground state is in some doubt; see the notes after the results.", "structure": {"cell": {"a": 8.894, "c": 13.178}, "sites": [["Tl", "2a", 0, 0, 0], ["Tl", "16i", 0.1385, 0.3448, 0.1601], ["Cm", "2b", 0, 0, 0.5], ["Te", "4e", 0, 0, 0.2626], ["Te", "8h", 0.1748, 0.6508, 0]], "relaxed_in": "r²SCAN+rVV10", "starting_structure": "a guess, made by putting other elements into another crystal's structure, with its cell estimated from like compounds, by learned potentials and a fit to DFT's volumes"}, "values": {"mean_charges_e": {"Tl": 0.39, "Cm": 1.62, "Te": -0.86}, "charges_of_unlike_sites_e": {"Te1": -0.91, "Te2": -0.83}, "mean_basin_volumes_Å3": {"Tl": 29.3, "Cm": 22.2, "Te": 39.2}}, "ground_state": {"method": "r²SCAN+rVV10", "program": "our DFT code", "energy_above_hull_meV_per_atom": 0, "magnetic_order": "antiferromagnetic", "kind_of_order_is_decided_in_this_method": false}, "notes_on_the_results": {"notes": ["The remaining notes are on the crystal's structure and ground state.", "The magnetic order is undecided, since the lowest states are too close to rank with confidence. The spins lie 8.9 Å or more apart and hardly couple, so they would be paramagnetic at all but the lowest temperatures."]}, "run_times": {"this_property": ["Our DFT code, r²SCAN+rVV10 single point with Bader charges (32 atoms, 36 k-points, spin-polarised): 88 s on 16 vCPUs (Intel Xeon)."]}}